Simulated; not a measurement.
{"property": "nucleation of a metal on a surface: a small cluster, flat against heaped", "metal": "Ag", "atoms": 6, "substrate": "monolayer WS₂", "series": ["Ag clusters on monolayer WS₂, by the number of atoms", "Clusters of 6 atoms on monolayer WS₂, by the metal", "Clusters of 6 Ag atoms, by the substrate"], "slab": "It's one free-standing layer. Its cell has 48 atoms.", "method": "Plane-wave PAW DFT, with a dipole correction, a 2×2 k-mesh and 0.03 eV of Gaussian smearing, from which the energies are extrapolated to none. r²SCAN+rVV10 (cutoff 450 eV) chose the structures. PBEsol (420 eV) and rev-vdW-DF2 (420 eV) relaxed those again wherever they give a value, with no wider search. Each of these has its own lattice constant. HSE06+D3(BJ) (420 eV) gives single points on r²SCAN+rVV10's structures. In the DFT code each final energy had a search for lower electronic states with collinear spins, which doesn't try every magnetic order. There is no spin–orbit, zero-point or thermal term, and no vibrations were calculated. The free atom is in each method's lowest state, which needn't be the real atom's.", "search": "The learned potentials PET-MAD-S v1.6.0 and PET-OMat-S v1.0.0 (with D3) and a third one relaxed 506 random, grown and altered starts, and any that split or came within 4.3 Å of its periodic image was dropped. r²SCAN+rVV10 at 450 eV on a 1×1 k-mesh shifted off Γ began to relax 19 of their low structures, and went on with 8, of which 4 had the full settings. A potential also chose some of the relaxations' steps, but every structure here ends on DFT's own forces (at most 0.06 eV/Å, or 0.08 in the other relaxed methods).", "definitions": "A cluster is heaped if an atom sits on top of others, or stands over 1.2 Å above one and clearly further from the slab, so an upright one counts. Any other is called flat, and can be tilted, puckered or even three-dimensional. Either may be a saddle. One under which a bond of the slab has parted counts apart, as reacted. Reactions, alloying and defects weren't searched for. But for their difference, the energies are of the lower of flat and heaped, and a positive binding is a gain.", "known_errors": "This method missed our own marks against measurements. In r²SCAN+rVV10, dimers' binding on metals had a median error of 47% (0.09 eV; always guessing the measured median gives 34%), too strong in 6 of 14, with the right sign in 10 of 11 changes over 0.1 eV. Lone atoms' binding, nearly all on metals, had a median error of 26% (0.53 eV; always guessing the measured median gives 15%), too strong in 21 of 26, with the right sign in 48 of 62 changes over 0.1 eV. Whether the flat cluster of six is the lower gave the observed wetting in 50 of 59 pairs, and wrongly said 'wets' in 9 and 'does not wet' in 0, while guessing that metals alone are wetted gets 50. No nitride, silica or passivated face was among these. A search of twice the effort from another seed, on 25 random pairs of this sort, ended over 0.1 eV lower for 8 of 129 structures and as much higher for 1 (by at most 1.2 eV, or 11% of that one's binding against free atoms). It found 6 forms that the first hadn't, and missed 3. With a denser mesh (and a metal one layer thicker) or a wider sheet, the binding per atom of 12 clusters of four against free atoms moved by at most 0.09 eV (2%). Heaped less flat moved by at most 0.11 eV (10% of its mean size), but for one case whose new search missed the lowest heap, by 2.0 eV.", "doubts": ["Some of these results are doubtful; see the notes after them."], "note": "Its flat form's atoms differ in height by 0.9 Å, so that form isn't a level layer.", "energies_eV": {"heaped less flat, for the whole cluster (positive if flat is lower)": {"r²SCAN+rVV10": -0.24, "PBEsol": -0.25, "rev-vdW-DF2": -0.13, "HSE06+D3(BJ)": -0.19}, "binding per atom, against lone adatoms": {"r²SCAN+rVV10": 1.22, "PBEsol": 1.22, "rev-vdW-DF2": 1.13, "HSE06+D3(BJ)": 1.12}, "binding of the last atom, against a lone adatom": {"r²SCAN+rVV10": 2.09, "PBEsol": 2.1, "rev-vdW-DF2": 1.91}, "energy per atom over the bulk metal": {"r²SCAN+rVV10": 1.25, "PBEsol": 1.2, "rev-vdW-DF2": 1.06}, "binding per atom, against free atoms": {"r²SCAN+rVV10": 1.92, "PBEsol": 1.89, "rev-vdW-DF2": 1.7, "HSE06+D3(BJ)": 1.83}, "binding against two clusters, of 4 and 2 atoms": {"r²SCAN+rVV10": 2.32, "PBEsol": 2.23, "rev-vdW-DF2": 1.93, "HSE06+D3(BJ)": 2.09}, "binding against two clusters, of 3 and 3 atoms": {"r²SCAN+rVV10": 2.63, "PBEsol": 2.54, "rev-vdW-DF2": 2.34}}, "agreement_on_the_sign": {"heaped less flat, for the whole cluster (positive if flat is lower)": "all 4 DFT methods agree", "binding per atom, against lone adatoms": "all 4 DFT methods agree"}, "structures_in_r²SCAN+rVV10": {"surface_cell_ang": [[12.68, 0.0], [6.34, 10.98]], "flat": {"shape": "three-dimensional", "raised_atoms": 0, "distances_between_neighbours_ang": [2.66, 2.66, 2.67, 2.67, 2.69, 2.69, 2.72, 2.73, 2.74], "each_atom's_nearest_in_the_slab_ang": ["S 2.60", "S 2.74", "S 3.37", "S 2.57", "S 3.33", "S 2.60"], "heights_over_the_clean_slab's_highest_atom_but_H_ang": [2.46, 2.72, 3.38, 2.48, 3.34, 2.47], "largest_move_of_a_slab_atom_but_H_ang": 0.02, "bader_charge_e": 0.32, "atoms'_Hirshfeld_moments_muB": [0.0, 0.0, 0.0, 0.0, 0.0, 0.0], "moment_of_the_cell_muB": 0.0, "highest_filled_and_lowest_empty_level_on_the_mesh_from_the_vacuum_eV": [-4.91, -3.89], "binding_within_the_cluster_lifted_off_and_frozen_eV": 9.27, "binding_of_that_frozen_cluster_to_the_slab_eV": 2.03, "distance_to_its_periodic_image_ang": 7.3, "atoms_from_its_middle_ang": ["Ag 2.69 1.38 -0.35", "Ag 0.01 1.55 -0.09", "Ag -1.36 -0.72 0.58", "Ag -0.05 -2.86 -0.33", "Ag 1.37 -0.76 0.53", "Ag -2.66 1.41 -0.34"], "nearest_slab_atoms_ang": ["S 0.03 -3.49 -2.83", "S -3.15 2.02 -2.82", "S 3.20 2.01 -2.82", "S 0.03 2.01 -2.79", "S 1.61 -0.74 -2.79", "S -1.55 -0.74 -2.79"]}, "heaped": {"shape": "three-dimensional", "raised_atoms": 1, "distances_between_neighbours_ang": [2.69, 2.69, 2.7, 2.7, 2.7, 2.73, 2.73, 2.74, 2.78, 2.78], "each_atom's_nearest_in_the_slab_ang": ["S 2.67", "S 2.60", "S 3.82", "S 2.60", "S 2.67", "S 2.96, S 2.97, S 3.04"], "heights_over_the_clean_slab's_highest_atom_but_H_ang": [2.5, 2.54, 3.82, 2.54, 2.5, 2.37], "largest_move_of_a_slab_atom_but_H_ang": 0.02, "bader_charge_e": 0.42, "atoms'_Hirshfeld_moments_muB": [0.0, 0.0, 0.0, 0.0, 0.0, 0.0], "moment_of_the_cell_muB": 0.0, "highest_filled_and_lowest_empty_level_on_the_mesh_from_the_vacuum_eV": [-4.79, -3.84], "binding_within_the_cluster_lifted_off_and_frozen_eV": 9.29, "binding_of_that_frozen_cluster_to_the_slab_eV": 2.25, "distance_to_its_periodic_image_ang": 8.2, "atoms_from_its_middle_ang": ["Ag 1.74 -1.60 -0.21", "Ag -0.95 -2.13 -0.17", "Ag 0.04 0.02 1.11", "Ag -2.32 0.25 -0.17", "Ag -0.52 2.31 -0.21", "Ag 2.01 1.16 -0.34"], "nearest_slab_atoms_ang": ["S -1.26 -2.54 -2.72", "S -2.84 0.20 -2.72", "S 1.94 -2.53 -2.71", "S -1.23 2.96 -2.70", "S 3.51 0.22 -2.71", "S 1.93 2.95 -2.71", "S 0.33 0.21 -2.70"]}}, "states_in_HSE06+D3(BJ)": {"flat": {"moment_of_the_cell_muB": 0.0, "highest_filled_and_lowest_empty_level_on_the_mesh_from_the_vacuum_eV": [-4.92, -3.65]}, "heaped": {"moment_of_the_cell_muB": 0.0, "highest_filled_and_lowest_empty_level_on_the_mesh_from_the_vacuum_eV": [-4.79, -3.61]}, "clean slab": {"band_edges_from_the_vacuum_on_a_3x3_mesh_through_Gamma_eV": [-6.12, -3.79]}, "D3's_part_of_heaped_less_flat_which_can_jump_with_coordination_eV": -0.14}, "beyond_DFT": "RPA single points on r²SCAN+rVV10's structures put the heaped cluster -0.15 eV from the flat one. They take PBEsol's orbitals without spin, a cutoff of 570 eV, a screening cutoff of 300 eV and the same k-mesh, and their convergence in those wasn't tested.", "lone_adatom": {"binding_against_the_free_atom_eV": {"r²SCAN+rVV10": 0.7, "PBEsol": 0.67, "rev-vdW-DF2": 0.58, "HSE06+D3(BJ)": 0.71}, "in_r²SCAN+rVV10": {"each_atom's_nearest_in_the_slab_ang": ["S 2.77, S 2.77, S 2.78"], "heights_over_the_clean_slab's_highest_atom_but_H_ang": [2.1], "largest_move_of_a_slab_atom_but_H_ang": 0.01, "bader_charge_e": 0.21, "atoms'_Hirshfeld_moments_muB": [0.5], "moment_of_the_cell_muB": 1.0, "highest_filled_and_lowest_empty_level_on_the_mesh_from_the_vacuum_eV": [-4.36, -3.91]}}, "free_atom's_unpaired_electrons": {"r²SCAN+rVV10": 1.0, "PBEsol": 1.0, "rev-vdW-DF2": 1.0, "HSE06+D3(BJ)": 1.0}, "bulk_metal_cohesive_energy_eV": {"r²SCAN+rVV10": 3.17, "PBEsol": 3.09, "rev-vdW-DF2": 2.77}, "clean_slab_in_r²SCAN+rVV10": {"band_edges_from_the_vacuum_on_a_3x3_mesh_through_Gamma_eV": [-5.95, -3.98]}, "other_runs": "Those of the lone adatom, the clean slab and the other references are in this pair's record of two atoms, and each smaller cluster's in its own.", "notes_on_the_results": {"doubts": ["The program questioned the state or energy of the flat cluster of 5 in rev-vdW-DF2 (unconfirmed_state) and the heaped cluster of 5 in r²SCAN+rVV10 (unconfirmed_state)."]}, "run_times": ["relaxations with a learned potential, and not DFT, 5 runs (54 atoms): 1 to 24 s each on one shared H100.", "search for a cluster's structures on the learned potential PET-MAD-S v1.6.0 (54 atoms): 236 s on 8 vCPUs (Intel Xeon).", "search for a cluster's structures on the learned potential PET-OMat-S v1.0.0 (54 atoms): 277 s on 8 vCPUs (Intel Xeon).", "r²SCAN+rVV10 points of a first look at a cluster, in the DFT code, 8 runs (54 atoms): 58 to 179 s each on 8 vCPUs (AMD EPYC, AMD EPYC 9755, Intel Xeon).", "r²SCAN+rVV10 points of a first look at a cluster (first steps chosen on PET-MAD-S v1.6.0, corrected to them), in the DFT code, 5 runs (54 atoms): 73 to 249 s each on 8 vCPUs (AMD EPYC, AMD EPYC 9755, Intel Xeon).", "r²SCAN+rVV10 points of a first look at a cluster (first steps chosen on PET-OMat-S v1.0.0, corrected to them), in the DFT code, 6 runs (54 atoms): 64 to 315 s each on 8 vCPUs (AMD EPYC, Intel Xeon).", "r²SCAN+rVV10 points that relax a cluster (first steps chosen on PET-OMat-S v1.0.0, corrected to them), in the DFT code, 3 runs (54 atoms): 65 to 222 s each on 8 vCPUs (AMD EPYC, Intel Xeon).", "r²SCAN+rVV10 points that relax a cluster, in the DFT code, 2 runs (54 atoms): 22 to 48 s each on 8 vCPUs (AMD EPYC, Intel Xeon).", "r²SCAN+rVV10 points that relax a cluster (first steps chosen on PET-MAD-S v1.6.0, corrected to them), in the DFT code, 2 runs (54 atoms): 37 to 148 s each on 8 vCPUs (AMD EPYC, Intel Xeon).", "r²SCAN+rVV10 points that relax a cluster, with the search for lower states (first steps chosen on PET-OMat-S v1.0.0, corrected to them), in the DFT code, 2 runs (54 atoms): 158 to 334 s each on 16 vCPUs (Intel Xeon).", "r²SCAN+rVV10 points that relax a cluster, with the search for lower states, in the DFT code (54 atoms): 195 s on 16 vCPUs (Intel Xeon).", "r²SCAN+rVV10 points that relax a cluster, with the search for lower states (first steps chosen on PET-MAD-S v1.6.0, corrected to them), in the DFT code (54 atoms): 199 s on 16 vCPUs (AMD EPYC).", "PBEsol points that relax a cluster, with the search for lower states (first steps chosen on PET-OMat-S v1.0.0, corrected to them), in the DFT code (54 atoms): 110 s on 16 vCPUs (AMD EPYC).", "rev-vdW-DF2 points that relax a cluster, with the search for lower states (first steps chosen on PET-OMat-S v1.0.0, corrected to them), in the DFT code (54 atoms): 71 s on 16 vCPUs (AMD EPYC).", "HSE06+D3(BJ) single point of a cluster on its slab, with the search for lower states, in the DFT code, 2 runs (54 atoms): 1,059 to 1,758 s each on 32 vCPUs (Intel Xeon).", "r²SCAN+rVV10 single points of a cluster lifted off its slab, with the search for lower states, in the DFT code, 2 runs (6 atoms): 63 to 65 s each on 8 vCPUs (Intel Xeon).", "PBEsol points that relax a cluster, with the search for lower states (first steps chosen on PET-MAD-S v1.6.0, corrected to them), in the DFT code (54 atoms): 100 s on 16 vCPUs (AMD EPYC).", "rev-vdW-DF2 points that relax a cluster, with the search for lower states (first steps chosen on PET-MAD-S v1.6.0, corrected to them), in the DFT code (54 atoms): 292 s on 16 vCPUs (Intel Xeon).", "RPA single points on PBEsol's orbitals in the DFT code (54 atoms): 7,169 s on one H100."]}